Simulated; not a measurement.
{"formula": "BaCr2S4", "space_group": "Pmmn", "property": "orbital make-up of the electronic states", "method": {"name": "r²SCAN, with Löwdin's projections of the states", "program": "our DFT code", "known_error": "In our tests on 61 crystals, our DFT code and VASP agreed within 0.05 eV on a centre and 1 point on a share nine times in ten, but another choice of orbitals often changes a share by 10 to 60% of itself, and typically moves a centre by 0.1 eV, or by 0.3 for an early metal's d and 0.7 for a metal's p."}, "notes": ["Our DFT code projects the states on free atoms' orbitals, made orthogonal by Löwdin's method, and our own script averages over energy, so counts and shares are approximate.", "A shell's centre is the mean energy of the middle 80% of its filled states, over all its element's atoms, and its marks are the means around their 10% and 90% points. Its count includes its share of the bonds, so a formally empty shell has one too.", "Energies are from the valence-band top, and states are counted down to −17 eV. A shell may have gaps between its marks, so its centre is a mean and needn't be a level. Weight in a distant band can pull a mark far out, and the centre too.", "The shares of the highest filled and the lowest empty state are means over any states that are degenerate with them. Those within 0.3 eV can differ, since a flatter band nearby can outweigh that state.", "The rest of the states lies in shells that aren't named, such as most elements' outer s, or in no orbital, as between the atoms. Most metals' empty p shells aren't projected on, so their neighbours' counts and shares take in part of that weight.", "The empty d shell of Ba is projected on for the shares, and not for the counts.", "The d shell of Ba is wide enough to take in part of the neighbours' states, so its weight in the filled states can be too high.", "These states are calculated without spin–orbit coupling, which would split Ba 5p.", "The remaining notes are on the crystal's structure and ground state.", "r²SCAN can choose the wrong magnetic order, or give one to a crystal that really has none."], "caution": "The crystal's structure or ground state is in some doubt; see the notes after the results.", "values": {"filled_shells": {"Ba 5p": {"electrons_per_atom": 6.0, "centre_eV": -12.72, "lower_mark_eV": -13.5, "upper_mark_eV": -11.5}, "Cr 3d": {"electrons_per_atom": 4.7, "centre_eV": -1.88, "lower_mark_eV": -4.9, "upper_mark_eV": -0.4}, "S 3p": {"electrons_per_atom": 4.9, "centre_eV": -2.52, "lower_mark_eV": -4.2, "upper_mark_eV": -0.7}}, "shares_within_0.3_eV_of_the_valence_band_top_percent": {"S 3p": 58, "Cr 3d": 38, "Ba 5d": 1, "the rest": 3}, "shares_within_0.3_eV_of_the_conduction_band_bottom_percent": {"Cr 3d": 55, "S 3p": 24, "Ba 5d": 10, "the rest": 10}, "shares_of_the_highest_filled_state_percent": {"S 3p": 82, "Cr 3d": 15, "Ba 5d": 1, "the rest": 2}, "shares_of_the_lowest_empty_state_percent": {"Cr 3d": 50, "S 3p": 21, "Ba 5d": 20, "the rest": 9}}, "structure": {"origin_choice": 2, "cell": {"a": 7.128, "b": 14.455, "c": 6.19}, "sites": [["Ba", "2a", 0.25, 0.25, 0.1391], ["Ba", "2b", 0.25, 0.75, 0.4689], ["Cr", "4c", 0, 0, 0], ["Cr", "4e", 0.25, 0.0019, 0.4971], ["S", "4e", 0.25, 0.0891, 0.826], ["S", "4e", 0.25, 0.5875, 0.1615], ["S", "8g", 0.001, 0.5905, 0.6662]], "relaxed_in": "r²SCAN", "starting_structure": "a guess, made by putting other elements into another crystal's structure, and relaxing or resizing it with learned potentials"}, "ground_state": {"method": "r²SCAN", "program": "our DFT code", "energy_above_hull_meV_per_atom": 0, "magnetic_order": "antiferromagnetic", "kind_of_order_is_decided_in_this_method": false}, "notes_on_the_results": {"notes": ["The highest energy at which Ba 5p holds most of the states is −12.58 eV, with no empty range between that and the next filled states.", "The remaining notes are on the crystal's structure and ground state.", "The magnetic order is undecided, since the lowest states are too close to rank with confidence.", "The gap depends on the order: in r²SCAN and on the same k-points, another state, with a net moment of 6.0 μB per formula unit, has a gap that is 0.25 eV narrower.", "Without a U, the gap in r²SCAN of a compound with moments on an open d shell can be several times too narrow."]}, "run_times": {"this_property": ["Our DFT code, r²SCAN single point with density of states, 2 runs (28 atoms, 48 k-points, 288-point k-mesh for the density of states, spin-polarised): 2.9 to 3.2 min each on 16 vCPUs (AMD EPYC).", "Of these, the runs added for the analysis of the shells (methods run: r²SCAN) used 46 vCPU-minutes.", "Of these, the runs added for the analysis of the band edges (methods run: r²SCAN) used 51 vCPU-minutes.", "A calculation may also rest on runs that weren't added for it."]}}